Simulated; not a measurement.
{"series": "Adsorption of F on amorphous HfO₂", "what_changes": "how the surface is ended", "about": "These values are gathered from the members' own records, and the series may have further members that aren't given here. A pair of members is compared in the methods that have both. The methods disagree on it if two put it in opposite orders, each by more than any stated margin, and it's otherwise too close to tell if one is within that margin. Signs are counted likewise. A percentage is null where the mean size is within the margin. Agreement between methods doesn't show that they're right.", "quantities": [{"quantity": "adsorption energy, in eV", "methods_and_checks": ["Plane-wave PAW DFT, with one adsorbate in a periodic slab's cell. A learned potential proposed the poses, r²SCAN+rVV10 relaxed the best, and the other functionals took its lowest structure, which they relaxed again on metals and left as it was elsewhere, so another form may be lower in them. Each value is for the lowest structure found in which the adsorbate stays whole, counted from the clean slab and the free adsorbate, and is negative for binding. A member that reacted in every start, or in effect in its lowest structure, is missing. Reactions weren't searched for and no barrier was calculated, so a member with no remark on a lower product may be only metastable too. Members can also differ in their cell, as each one's coverage shows, and unlike surfaces in their slab's thickness and in how fully they're ended."], "members": [{"member": "bare amorphous HfO₂", "note": "0.8 per nm²; F bonded to the surface's Hf at 1.91 Å; its class is unchecked against measurements", "r²SCAN+rVV10": -3.41, "rev-vdW-DF2": -3.37, "RPBE-D3": -3.04, "HSE06-D3": -3.15, "ωB97M-V": -3.14}, {"member": "amorphous HfO₂ with 6.7 F per nm²", "note": "0.8 per nm²; F bonded to the surface's Hf at 1.93 Å, reaching below the outermost atoms; counted from a metastable form of the clean slab; its class is unchecked against measurements", "r²SCAN+rVV10": -2.91, "rev-vdW-DF2": -3.02, "RPBE-D3": -2.67, "HSE06-D3": -2.55, "ωB97M-V": -2.46}, {"member": "amorphous HfO₂ with 6.7 OH per nm²", "note": "0.8 per nm²; F bonded to the surface's Hf at 1.97 Å, reaching below the outermost atoms; its class is unchecked against measurements", "r²SCAN+rVV10": -2.95, "rev-vdW-DF2": -3.08, "RPBE-D3": -2.76, "HSE06-D3": -2.6, "ωB97M-V": -2.52}], "agreement": {"margin": 0.05, "all methods": {"on_each_member's_sign": {"agree": 3, "disagree": 0}, "on_each_pair's_order": {"agree": 2, "disagree": 0, "too_close_to_tell": 1}}, "rev-vdW-DF2 against r²SCAN+rVV10": {"on_each_member's_sign": {"agree": 3, "disagree": 0}, "on_each_pair's_order": {"agree": 2, "disagree": 0, "too_close_to_tell": 1}, "mean_difference": -0.0667, "mean_absolute_difference_as_percent_of_the_mean_size": 3.0, "mean_absolute_difference_in_changes_between_members_as_percent_of_their_mean_size": 34.0}, "RPBE-D3 against r²SCAN+rVV10": {"on_each_member's_sign": {"agree": 3, "disagree": 0}, "on_each_pair's_order": {"agree": 2, "disagree": 0, "too_close_to_tell": 1}, "mean_difference": 0.267, "mean_absolute_difference_as_percent_of_the_mean_size": 8.6, "mean_absolute_difference_in_changes_between_members_as_percent_of_their_mean_size": 36.0}, "HSE06-D3 against r²SCAN+rVV10": {"on_each_member's_sign": {"agree": 3, "disagree": 0}, "on_each_pair's_order": {"agree": 2, "disagree": 0, "too_close_to_tell": 1}, "mean_difference": 0.323, "mean_absolute_difference_as_percent_of_the_mean_size": 10.5, "mean_absolute_difference_in_changes_between_members_as_percent_of_their_mean_size": 20.0}, "ωB97M-V against r²SCAN+rVV10": {"on_each_member's_sign": {"agree": 3, "disagree": 0}, "on_each_pair's_order": {"agree": 2, "disagree": 0, "too_close_to_tell": 1}, "mean_difference": 0.383, "mean_absolute_difference_as_percent_of_the_mean_size": 12.4, "mean_absolute_difference_in_changes_between_members_as_percent_of_their_mean_size": 36.0}}}]}